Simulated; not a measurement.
{"material": "P2₁3 CoSi(110) on R-3m RbErS₂(10-14)", "family": "metals on semiconductors and insulators", "design": {"substrate": "RbErS2", "film": "CoSi", "fit": 1}, "method": "One abrupt interface between two stoichiometric slabs in vacuum, at 0 K, with the film strained to the substrate. Indices are on the axes of each space group's standard setting. Each crystal was relaxed beforehand in r²SCAN+rVV10 in VASP. The learned potential PET-MAD ranked its faces and endings, and with D3 chose the arrangement, and but for magnetic metals and some other magnets set the film's thinning and inner displacements and each slab's far face, which DFT holds as they are. r²SCAN+rVV10 in our DFT code (PAW, 480 eV, dipole correction) relaxed up to 6 Å on each side of the interface, and the same atoms of each slab alone, for up to three pairs of endings. The values are those of the pair with the highest work of separation less the cost of its two cuts, which is the potential's less what the bare slabs gain in DFT. Band edges are those of the unstrained bulk crystals in HSE06, plus any spin–orbit shift from r²SCAN in VASP, lined up by the atoms' potentials in each slab's middle, and followed to the interface along any field there.", "check_against_measurements": {"summary": "The barriers were compared with published measurements on 249 pairs, whatever face was measured and with a pair's two barriers related by its measured gap, and were 0.45 eV off for electrons and 0.53 for holes (root mean square), with the largest misses on wide gaps. Their differences between two substrates under one metal beat predicting none, though for electrons only narrowly without the gaps of over 5 eV, but those between two metals on one substrate didn't: they were 0.44 eV off against 0.38, though 70% of those measured at 0.2 eV or more had the right sign. The works were compared with those of 62 pairs, mostly from liquid drops on ceramics or glass and then raised by 28% (the median by which the solid metals' calculated surface energies exceed their liquids' measured surface tensions), and were 0.76 J/m² too high on average, most of all on nitrides, SiC and diamond, and their differences were worse than predicting none (1.04 against 0.54 J/m²). The dipole is unchecked. Where two metals' barriers were calculated to differ by 0.65 eV or more, the measured difference was typically a third of that, so a ranking of metals is the calculation's, and may not hold in real contacts. The 25 electron barriers that were calculated at 0.6 eV or less, with 1.5 eV or more for holes, were 0.5 eV too low on average. About a fifth of the library was added after this comparison: most of its magnets, ordered alloys and semimetals, every crystal of over 24 atoms, and those with Pr, Nd or a noble gas. Eleven electron barriers with those metals, seven of them Cr's, were then 0.77 eV off, or 0.43 without Cr on BN, which was 2.2 eV too low. Three more were stopped unfinished.", "properties": {"electron barrier": {"bar": "missed, with an error in a change of substrate of 0.63 eV, against a bar of 0.40 and 1.31 for predicting no change", "least_change_taken_as_resolved": "0.65 eV"}, "hole barrier": {"bar": "missed, with an error in a change of substrate of 0.80 eV, against a bar of 0.40 and 1.71 for predicting no change", "least_change_taken_as_resolved": "0.8 eV"}}, "failed": {"a barrier's change between two metals on one substrate": "an error of 0.44 eV, against a bar of 0.40 and 0.38 for predicting no change", "work of separation": "an error in a change of 1.04 J/m², against a bar of 0.45 and 0.54 for predicting no change"}}, "known_limit": "Against measurements of liquid metals on crystals with a gap, this method's works of separation did worse than predicting no change. They are those of ideal, clean faces, and can be many times the measured ones, above all on diamond, SiC and nitrides. Where our DFT code holds a lanthanide's 4f shell in the core, it uses pslibrary's PAW files with an added f projector. That projector was set by agreement with VASP, so a repeat in VASP isn't wholly independent.", "warnings": ["The 4f electrons of Er are held in the core, as for a trivalent atom, by pslibrary's PAW files with an added f projector that was set by agreement with VASP.", "Nothing tests how far the two crystals would react in time, or whether this interface could be grown. Other faces, endings or oxygen contents can give very different values."], "substrate": {"formula": "RbErS2", "space_group": "R-3m", "lattice_lengths_A": [3.999, 3.999, 22.825], "face": "(10-14)", "cells_in_the_ending": 1, "outer_planes_before_relaxing": "RbErS, S at 0.5 Å, RbErS at 3.1 Å", "on_the_relaxed_bare_face": "each element's outermost atom lies at a depth of 0.0 Å for Rb, 0.1 Å for S and 0.5 Å for Er", "hse06_gap_eV": 3.16, "r2scan_rvv10_gap_without_spin_orbit_coupling_eV": 2.63, "spin_orbit_coupling_included": true, "bare_ionisation_energy_eV": 5.13, "bare_electron_affinity_eV": 1.96}, "film": {"formula": "CoSi", "space_group": "P2_13", "lattice_lengths_A": [4.376, 4.376, 4.376], "face": "(110)", "cells_in_the_ending": 1, "outer_planes_before_relaxing": "Si, CoSi at 0.6 Å, Co₂ at 1.4 Å, CoSi at 2.1 Å", "on_the_relaxed_bare_face": "each element's outermost atom lies at a depth of 0.0 Å for Si and 0.6 Å for Co", "note": "The lattice lengths are the unstrained crystal's, and the bare levels the strained film's.", "bare_work_function_eV": 5.08}, "fit": "4 cells of CoSi(110) on 3 of RbErS₂(10-14), with [001] along [20-2-1], in 106.8 Å² and 212 atoms; the film is strained by +1.7% and −3.1% in the plane and +0.7% along its normal", "values": {"electron_barrier_eV": 1.25, "hole_barrier_eV": 1.91, "work_of_separation_J_per_m2": 0.73, "shortest_distance_across_A": 2.25, "interface_dipole_eV": 1.87}, "standard_errors": {}, "definitions": {"electron_barrier_eV": "The substrate's conduction edge less the Fermi level.", "hole_barrier_eV": "The Fermi level less the substrate's valence edge.", "work_of_separation_J_per_m2": "The energy to part the interface into two relaxed slabs, with the film still strained.", "shortest_distance_across_A": "The shortest distance between an atom of the substrate and one of the film.", "interface_dipole_eV": "How far joining raises the film's levels against the substrate's, from where a common vacuum level puts them."}, "search": ["the learned potential PET-MAD, with D3's dispersion, relaxed 32 placings, and has a work of separation of 0.86 J/m² for this one", "RbErS₂ ends, before relaxing and in one cell of its face, in RbErS, S at 0.5 Å, RbErS at 3.1 Å", "CoSi ends, before relaxing and in one cell of its face, in Si, CoSi at 0.6 Å, Co₂ at 1.4 Å, CoSi at 2.1 Å", "CoSi is chiral, and the search may have laid it in either hand", "the potential has no spin, and was given Y in place of Er"], "other_endings": [], "bonding": "shortest distance across 2.25 Å (Si–S, the film's atom first); contacts within 1.17 times their covalent radii and 0.7 Å of both atoms' shortest: Si–S 2.8 per nm² at 2.25–2.44 Å, Co–Er 3.7 per nm² at 2.84–3.53 Å, Si–Er 2.8 per nm² at 3.16–3.51 Å, Co–Rb 5.6 per nm² at 3.18–3.87 Å, Si–Rb 2.8 per nm² at 3.34–3.37 Å", "structure": {"cell_A": [[0.0, 8.9, 0.0], [-11.998, 0.0, 0.0], [0.0, 0.0, 46.08]], "symbols": "S Rb Er S S Rb Er S S Rb Er S S Rb Er S S Rb Er S S Rb Er S S Rb Er S S Rb Er S S Rb Er S S Rb Er S S Rb Er S S Rb Er S S Rb Er S S Rb Er S S Rb Er S S Rb Er S S Rb Er S S Rb Er S S Rb Er S S Rb Er S S Rb Er S Si Co Si Co Co Co Si Si Si Co Si Co Co Co Si Si Si Co Si Co Co Co Si Si Si Co Si Co Co Co Si Si Si Co Si Co Co Co Si Si Si Co Si Co Co Co Si Si Si Co Si Co Co Co Si Si Si Co Si Co Co Co Si Si Si Co Si Co Co Co Si Si Si Co Si Co Co Co Si Si Si Co Si Co Co Co Si Si Si Co Si Co Co Co Si Si Si Co Si Co Co Co Si Si Si Co Si Co Co Co Si Si Si Co Si Co Co Co Si Si Si Co Si Co Co Co Si Si", "substrate_atoms": 84, "positions_from_the_learned_potential_A": [[-6.0, 0.62, 6.95], [-3.99, 6.87, 6.9], [-4.0, 2.35, 7.39], [-6.0, 4.27, 7.38], [-8.0, 2.45, 10.03], [-6.0, 8.73, 10.13], [-6.0, 4.36, 10.14], [-4.0, 6.2, 10.35], [-6.0, 4.31, 12.93], [-4.0, 1.71, 13.16], [-4.0, 6.16, 13.16], [-6.0, 8.01, 13.38], [-8.0, 6.11, 15.89], [-6.0, 3.51, 16.12], [-6.0, 7.96, 16.12], [-4.0, 0.91, 16.34], [-6.0, 7.91, 18.85], [-4.0, 5.31, 19.08], [-4.0, 0.86, 19.08], [-6.0, 2.7, 19.31], [-7.99, 0.79, 21.84], [-6.0, 7.1, 22.04], [-5.99, 2.67, 22.07], [-3.98, 4.53, 22.34], [-6.02, 2.55, 24.78], [-7.89, 0.04, 25.09], [-8.01, 4.39, 25.21], [-5.88, 6.25, 25.19], [-2.0, 0.62, 6.95], [-11.99, 6.87, 6.9], [-0.0, 2.35, 7.39], [-2.0, 4.27, 7.38], [-4.0, 2.45, 10.03], [-2.0, 8.73, 10.13], [-2.0, 4.36, 10.14], [-0.0, 6.2, 10.35], [-2.0, 4.31, 12.93], [-0.0, 1.71, 13.16], [-0.0, 6.16, 13.16], [-2.0, 8.01, 13.38], [-4.0, 6.11, 15.89], [-2.0, 3.51, 16.12], [-2.0, 7.96, 16.12], [-0.0, 0.91, 16.34], [-2.0, 7.91, 18.85], [-0.0, 5.31, 19.08], [-0.0, 0.86, 19.08], [-2.0, 2.7, 19.31], [-3.99, 0.79, 21.81], [-1.96, 7.08, 22.14], [-1.98, 2.68, 22.07], [-11.99, 4.51, 22.46], [-1.96, 2.54, 24.82], [-3.9, 8.84, 24.82], [-3.98, 4.3, 25.17], [-1.96, 6.2, 25.62], [-10.0, 0.62, 6.95], [-7.99, 6.87, 6.9], [-8.0, 2.35, 7.39], [-10.0, 4.27, 7.38], [-12.0, 2.45, 10.03], [-10.0, 8.73, 10.13], [-10.0, 4.36, 10.14], [-8.0, 6.2, 10.35], [-10.0, 4.31, 12.93], [-8.0, 1.71, 13.16], [-8.0, 6.16, 13.16], [-10.0, 8.01, 13.38], [-12.0, 6.11, 15.89], [-10.0, 3.51, 16.12], [-10.0, 7.96, 16.12], [-8.0, 0.91, 16.34], [-10.0, 7.91, 18.85], [-8.0, 5.31, 19.08], [-8.0, 0.86, 19.08], [-10.0, 2.7, 19.31], [-0.01, 0.77, 21.85], [-10.0, 7.11, 22.01], [-10.01, 2.64, 22.07], [-8.02, 4.53, 22.42], [-9.98, 2.47, 24.78], [-0.11, 8.87, 25.16], [-11.95, 4.26, 25.33], [-10.08, 6.28, 25.08], [-0.35, 4.17, 39.18], [-6.86, 6.38, 38.61], [-8.69, 5.11, 38.64], [-9.15, 2.92, 37.98], [-10.75, 5.1, 37.78], [-7.09, 4.18, 37.04], [-11.25, 2.82, 37.26], [-7.71, 6.46, 36.53], [-9.25, 4.23, 36.17], [-9.86, 6.4, 35.56], [-11.65, 5.06, 35.58], [-0.22, 2.9, 34.92], [-7.73, 5.12, 34.67], [-10.09, 4.18, 34.03], [-8.29, 2.83, 34.03], [-10.72, 6.45, 33.46], [-0.23, 4.22, 33.07], [-6.86, 6.4, 32.5], [-8.67, 5.06, 32.49], [-9.23, 2.9, 31.86], [-10.74, 5.13, 31.6], [-7.09, 4.19, 30.98], [-11.31, 2.84, 30.92], [-7.71, 6.45, 30.38], [-9.25, 4.23, 30.01], [-9.87, 6.4, 29.45], [-11.72, 5.05, 29.21], [-0.2, 2.87, 28.6], [-7.79, 5.15, 28.56], [-10.09, 4.17, 27.93], [-8.24, 2.89, 27.93], [-10.54, 6.43, 27.28], [-6.35, 4.17, 39.18], [-0.86, 6.38, 38.61], [-2.69, 5.11, 38.64], [-3.16, 2.92, 37.98], [-4.75, 5.1, 37.78], [-1.09, 4.18, 37.04], [-5.25, 2.82, 37.26], [-1.71, 6.46, 36.53], [-3.26, 4.23, 36.17], [-3.86, 6.4, 35.56], [-5.65, 5.06, 35.58], [-6.22, 2.9, 34.92], [-1.73, 5.12, 34.67], [-4.1, 4.18, 34.03], [-2.29, 2.83, 34.03], [-4.72, 6.45, 33.46], [-6.23, 4.22, 33.07], [-0.86, 6.4, 32.46], [-2.66, 5.06, 32.47], [-3.21, 2.9, 31.85], [-4.73, 5.13, 31.59], [-1.08, 4.18, 30.92], [-5.29, 2.84, 30.96], [-1.69, 6.45, 30.28], [-3.21, 4.23, 29.96], [-3.85, 6.39, 29.38], [-5.71, 5.05, 29.31], [-6.21, 2.9, 28.81], [-1.8, 5.14, 28.42], [-4.14, 4.13, 27.92], [-2.3, 2.83, 27.75], [-4.92, 6.42, 27.29], [-0.35, 8.62, 39.18], [-6.86, 1.93, 38.61], [-8.69, 0.66, 38.64], [-9.15, 7.37, 37.98], [-10.75, 0.65, 37.78], [-7.09, 8.63, 37.04], [-11.25, 7.27, 37.26], [-7.71, 2.01, 36.53], [-9.25, 8.68, 36.17], [-9.86, 1.95, 35.56], [-11.65, 0.61, 35.58], [-0.22, 7.35, 34.92], [-7.73, 0.67, 34.67], [-10.09, 8.63, 34.03], [-8.29, 7.28, 34.03], [-10.72, 2.0, 33.46], [-0.23, 8.67, 33.07], [-6.86, 1.95, 32.5], [-8.67, 0.61, 32.49], [-9.23, 7.34, 31.85], [-10.74, 0.68, 31.61], [-7.09, 8.63, 30.98], [-11.31, 7.28, 30.91], [-7.71, 2.02, 30.38], [-9.25, 8.7, 30.02], [-9.88, 1.96, 29.48], [-11.72, 0.6, 29.24], [-0.2, 7.32, 28.67], [-7.79, 0.72, 28.58], [-10.08, 8.64, 27.95], [-8.26, 7.34, 27.97], [-10.49, 1.97, 27.29], [-6.35, 8.62, 39.18], [-0.86, 1.93, 38.61], [-2.69, 0.66, 38.64], [-3.16, 7.37, 37.98], [-4.75, 0.65, 37.78], [-1.09, 8.63, 37.04], [-5.25, 7.27, 37.26], [-1.71, 2.01, 36.53], [-3.26, 8.68, 36.17], [-3.86, 1.95, 35.56], [-5.65, 0.61, 35.58], [-6.22, 7.35, 34.92], [-1.73, 0.67, 34.67], [-4.1, 8.63, 34.03], [-2.29, 7.28, 34.03], [-4.72, 2.0, 33.46], [-6.23, 8.67, 33.07], [-0.86, 1.95, 32.47], [-2.66, 0.6, 32.47], [-3.21, 7.34, 31.83], [-4.73, 0.67, 31.61], [-1.09, 8.61, 30.93], [-5.28, 7.28, 30.93], [-1.69, 2.01, 30.31], [-3.24, 8.67, 29.97], [-3.86, 1.96, 29.47], [-5.7, 0.61, 29.32], [-6.23, 7.35, 28.82], [-1.82, 0.69, 28.5], [-4.13, 8.59, 27.92], [-2.26, 7.33, 27.68], [-4.75, 1.96, 27.36]], "relaxed_positions_A": [[-6.0, 0.62, 6.95], [-3.99, 6.87, 6.9], [-4.0, 2.35, 7.39], [-6.0, 4.27, 7.38], [-8.0, 2.45, 10.03], [-6.0, 8.73, 10.13], [-6.0, 4.36, 10.14], [-4.0, 6.2, 10.35], [-6.0, 4.31, 12.93], [-4.0, 1.71, 13.16], [-4.0, 6.16, 13.16], [-6.0, 8.01, 13.38], [-8.0, 6.11, 15.89], [-6.0, 3.51, 16.12], [-6.0, 7.96, 16.12], [-4.0, 0.91, 16.34], [-6.0, 7.91, 18.85], [-4.0, 5.31, 19.08], [-4.0, 0.86, 19.08], [-6.0, 2.7, 19.31], [-8.0, 0.82, 21.81], [-6.01, 7.11, 22.04], [-6.0, 2.68, 22.03], [-3.99, 4.51, 22.3], [-6.05, 2.58, 24.7], [-7.92, 0.06, 25.09], [-8.01, 4.35, 25.12], [-5.9, 6.22, 25.22], [-2.0, 0.62, 6.95], [-11.99, 6.87, 6.9], [0.0, 2.35, 7.39], [-2.0, 4.27, 7.38], [-4.0, 2.45, 10.03], [-2.0, 8.73, 10.13], [-2.0, 4.36, 10.14], [-0.0, 6.2, 10.35], [-2.0, 4.31, 12.93], [0.0, 1.71, 13.16], [0.0, 6.16, 13.16], [-2.0, 8.01, 13.38], [-4.0, 6.11, 15.89], [-2.0, 3.51, 16.12], [-2.0, 7.96, 16.12], [0.0, 0.91, 16.34], [-2.0, 7.91, 18.85], [0.0, 5.31, 19.08], [0.0, 0.86, 19.08], [-2.0, 2.7, 19.31], [-4.0, 0.83, 21.76], [-1.98, 7.1, 22.1], [-1.99, 2.68, 22.02], [-11.99, 4.5, 22.39], [-1.97, 2.54, 24.71], [-3.93, 8.84, 24.76], [-3.98, 4.27, 25.09], [-1.99, 6.21, 25.4], [-10.0, 0.62, 6.95], [-7.99, 6.87, 6.9], [-8.0, 2.35, 7.39], [-10.0, 4.27, 7.38], [-12.0, 2.45, 10.03], [-10.0, 8.73, 10.13], [-10.0, 4.36, 10.14], [-8.0, 6.2, 10.35], [-10.0, 4.31, 12.93], [-8.0, 1.71, 13.16], [-8.0, 6.16, 13.16], [-10.0, 8.01, 13.38], [-12.0, 6.11, 15.89], [-10.0, 3.51, 16.12], [-10.0, 7.96, 16.12], [-8.0, 0.91, 16.34], [-10.0, 7.91, 18.85], [-8.0, 5.31, 19.08], [-8.0, 0.86, 19.08], [-10.0, 2.7, 19.31], [-0.01, 0.81, 21.8], [-10.01, 7.14, 22.01], [-10.02, 2.65, 22.02], [-8.03, 4.52, 22.38], [-10.01, 2.51, 24.72], [-0.12, 8.88, 25.12], [-12.01, 4.28, 25.18], [-10.09, 6.24, 25.09], [-0.34, 4.15, 39.23], [-6.85, 6.36, 38.66], [-8.69, 5.09, 38.69], [-9.15, 2.91, 38.03], [-10.74, 5.08, 37.82], [-7.08, 4.17, 37.09], [-11.24, 2.81, 37.31], [-7.7, 6.44, 36.58], [-9.25, 4.21, 36.22], [-9.85, 6.39, 35.61], [-11.64, 5.05, 35.63], [-0.21, 2.89, 34.97], [-7.73, 5.1, 34.71], [-10.09, 4.16, 34.08], [-8.28, 2.82, 34.08], [-10.71, 6.44, 33.5], [-0.23, 4.21, 33.11], [-6.85, 6.39, 32.52], [-8.67, 5.04, 32.52], [-9.22, 2.88, 31.89], [-10.74, 5.12, 31.61], [-7.09, 4.17, 30.99], [-11.3, 2.83, 30.95], [-7.7, 6.43, 30.4], [-9.23, 4.22, 30.02], [-9.87, 6.39, 29.47], [-11.71, 5.03, 29.25], [-0.19, 2.87, 28.63], [-7.78, 5.15, 28.55], [-10.08, 4.16, 27.93], [-8.22, 2.88, 27.9], [-10.53, 6.41, 27.29], [-6.34, 4.15, 39.23], [-0.85, 6.36, 38.66], [-2.69, 5.09, 38.69], [-3.15, 2.91, 38.03], [-4.74, 5.08, 37.82], [-1.08, 4.17, 37.09], [-5.25, 2.81, 37.31], [-1.7, 6.44, 36.58], [-3.25, 4.21, 36.22], [-3.85, 6.39, 35.61], [-5.64, 5.05, 35.63], [-6.21, 2.89, 34.97], [-1.73, 5.1, 34.71], [-4.09, 4.16, 34.08], [-2.29, 2.82, 34.08], [-4.71, 6.44, 33.5], [-6.23, 4.21, 33.11], [-0.85, 6.39, 32.49], [-2.65, 5.04, 32.51], [-3.2, 2.88, 31.89], [-4.72, 5.12, 31.61], [-1.08, 4.16, 30.96], [-5.28, 2.83, 30.99], [-1.7, 6.43, 30.33], [-3.22, 4.21, 30.0], [-3.86, 6.38, 29.4], [-5.69, 5.03, 29.35], [-6.19, 2.88, 28.81], [-1.8, 5.14, 28.5], [-4.12, 4.14, 27.92], [-2.28, 2.84, 27.81], [-4.88, 6.36, 27.28], [-0.34, 8.6, 39.23], [-6.85, 1.91, 38.66], [-8.69, 0.64, 38.69], [-9.15, 7.36, 38.03], [-10.74, 0.63, 37.82], [-7.08, 8.62, 37.09], [-11.24, 7.26, 37.31], [-7.7, 1.99, 36.58], [-9.25, 8.66, 36.22], [-9.85, 1.94, 35.61], [-11.64, 0.6, 35.63], [-0.21, 7.34, 34.97], [-7.73, 0.65, 34.71], [-10.09, 8.61, 34.08], [-8.28, 7.27, 34.08], [-10.71, 1.99, 33.5], [-0.23, 8.66, 33.11], [-6.85, 1.94, 32.52], [-8.66, 0.59, 32.52], [-9.22, 7.32, 31.9], [-10.74, 0.67, 31.62], [-7.09, 8.61, 30.99], [-11.29, 7.28, 30.94], [-7.7, 1.99, 30.4], [-9.23, 8.68, 30.05], [-9.86, 1.94, 29.5], [-11.73, 0.59, 29.26], [-0.2, 7.3, 28.65], [-7.78, 0.71, 28.58], [-10.08, 8.61, 27.97], [-8.24, 7.33, 27.99], [-10.53, 1.93, 27.33], [-6.34, 8.6, 39.23], [-0.85, 1.91, 38.66], [-2.69, 0.64, 38.69], [-3.15, 7.36, 38.03], [-4.74, 0.63, 37.82], [-1.08, 8.62, 37.09], [-5.25, 7.26, 37.31], [-1.7, 1.99, 36.58], [-3.25, 8.66, 36.22], [-3.85, 1.94, 35.61], [-5.64, 0.6, 35.63], [-6.21, 7.34, 34.97], [-1.73, 0.65, 34.71], [-4.09, 8.61, 34.08], [-2.29, 7.27, 34.08], [-4.71, 1.99, 33.5], [-6.23, 8.66, 33.11], [-0.85, 1.93, 32.49], [-2.65, 0.59, 32.51], [-3.2, 7.32, 31.88], [-4.72, 0.66, 31.62], [-1.08, 8.6, 30.94], [-5.27, 7.27, 30.96], [-1.69, 1.99, 30.34], [-3.22, 8.64, 29.99], [-3.86, 1.94, 29.51], [-5.68, 0.59, 29.33], [-6.2, 7.34, 28.81], [-1.83, 0.7, 28.5], [-4.09, 8.54, 27.92], [-2.25, 7.23, 27.6], [-4.67, 1.93, 27.38]], "largest_force_eV_per_A": 0.041}, "run_times": ["structure search with the learned potential PET-MAD and D3 (212 atoms): 328 s on 16 vCPUs (AMD EPYC).", "r²SCAN+rVV10 potentials and edges of a bulk crystal in our DFT code (4 atoms): 11 s on 16 vCPUs (Intel Xeon).", "HSE06 band edges of a bulk crystal in our DFT code (4 atoms): 19 s on 16 vCPUs (AMD EPYC).", "r²SCAN+rVV10 relaxation of a slab in our DFT code, 3 runs (84 to 212 atoms): 136 to 791 s each on 16 vCPUs (Intel Xeon).", "r²SCAN+rVV10 single point of a slab in our DFT code (212 atoms): 976 s on 60 vCPUs (Intel Xeon).", "r²SCAN+rVV10 single point of a slab in our DFT code, 2 runs (84 to 128 atoms): 159 to 200 s each on 16 vCPUs (Intel Xeon)."]}